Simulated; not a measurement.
{"series": "Selective deposition: GaMe₃ [trimethylgallium] on a layer of each inhibitor on bare TiN(100)", "what_changes": "the inhibitor", "about": "These values are gathered from the members' own records, and the series may have further members that aren't given here. A pair of members is compared in the methods that have both. The methods disagree on it if two put it in opposite orders, each by more than any stated margin, and it's otherwise too close to tell if one is within that margin. Signs are counted likewise. A percentage is null where the mean size is within the margin. Agreement between methods doesn't show that they're right.", "quantities": [{"quantity": "the whole precursor's adsorption energy on the full layer, in eV", "methods_and_checks": ["Plane-wave PAW DFT on slabs in the DFT code. Learned potentials proposed the structures, r²SCAN+rVV10 converged them, and any other method is a single point on those. Energies have no zero-point terms. Each member has the fastest of its searched reactions, by transition-state theory at 250 °C and 10 Pa, so the sort can change along the series. A product can fall back until its by-product leaves, or until a further step uses it up, which is assumed to take a second. An H atom that splits off an arriving molecule on a metal is assumed not to return. The layer is one packing in a small periodic cell, on an ideal slab, and a missing molecule repeats in every cell. A real layer has a range of gaps, and boundaries and dirt, and can spread aside to make room. A co-reactant can also change it, as by hydrolysing a silane's remaining ligands. So these numbers don't say whether a real film grows. No barrier in a layer has been checked against a measurement. Forty cases on layers were searched again, from another seed and with twice the effort. In r²SCAN+rVV10, 76 bound states moved by 0.06 eV on average (5% of the binding), and three were lower by 0.2 to 0.9 eV. 126 reactions' tops moved by 0.15 eV (13% of their mean distance from the gas's level): 12 were lower by 0.2 to 1.3 eV, and 14 higher by 0.2 to 1.0. So the fastest rate at 250 °C moved over a hundredfold on 17 of 75 faces. Both searches share their potentials and their rules for sites, and can miss the same path. These are calculated steps on ideal slabs, and no forecast of whether or where a film grows, even where the methods agree. A rule that we built on such steps called 22 of 50 published cases of selective deposition rightly (44%), where always saying “no selectivity” gets 25."], "members": [{"member": "BuSH [butanethiol]", "r²SCAN+rVV10": -0.38, "rev-vdW-DF2": -0.32, "optB88-vdW": -0.47}, {"member": "aniline", "r²SCAN+rVV10": -0.5, "rev-vdW-DF2": -0.38, "optB88-vdW": -0.55}], "agreement": {"margin": 0.1, "all methods": {"on_each_member's_sign": {"agree": 2, "disagree": 0}, "on_each_pair's_order": {"agree": 0, "disagree": 0, "too_close_to_tell": 1}}, "rev-vdW-DF2 against r²SCAN+rVV10": {"on_each_member's_sign": {"agree": 2, "disagree": 0}, "on_each_pair's_order": {"agree": 0, "disagree": 0, "too_close_to_tell": 1}, "mean_difference": 0.09, "mean_absolute_difference_as_percent_of_the_mean_size": 20.5, "mean_absolute_difference_in_changes_between_members_as_percent_of_their_mean_size": 50.0}, "optB88-vdW against r²SCAN+rVV10": {"on_each_member's_sign": {"agree": 2, "disagree": 0}, "on_each_pair's_order": {"agree": 0, "disagree": 0, "too_close_to_tell": 1}, "mean_difference": -0.07, "mean_absolute_difference_as_percent_of_the_mean_size": 15.9, "mean_absolute_difference_in_changes_between_members_as_percent_of_their_mean_size": 33.3}}}, {"quantity": "the energy of the fastest reaction's top on the full layer, from the reactants, in eV"}, {"quantity": "the whole precursor's adsorption energy on the layer with one molecule missing, in eV", "methods_and_checks": ["Plane-wave PAW DFT on slabs in the DFT code. Learned potentials proposed the structures, r²SCAN+rVV10 converged them, and any other method is a single point on those. Energies have no zero-point terms. Each member has the fastest of its searched reactions, by transition-state theory at 250 °C and 10 Pa, so the sort can change along the series. A product can fall back until its by-product leaves, or until a further step uses it up, which is assumed to take a second. An H atom that splits off an arriving molecule on a metal is assumed not to return. The layer is one packing in a small periodic cell, on an ideal slab, and a missing molecule repeats in every cell. A real layer has a range of gaps, and boundaries and dirt, and can spread aside to make room. A co-reactant can also change it, as by hydrolysing a silane's remaining ligands. So these numbers don't say whether a real film grows. No barrier in a layer has been checked against a measurement. Forty cases on layers were searched again, from another seed and with twice the effort. In r²SCAN+rVV10, 76 bound states moved by 0.06 eV on average (5% of the binding), and three were lower by 0.2 to 0.9 eV. 126 reactions' tops moved by 0.15 eV (13% of their mean distance from the gas's level): 12 were lower by 0.2 to 1.3 eV, and 14 higher by 0.2 to 1.0. So the fastest rate at 250 °C moved over a hundredfold on 17 of 75 faces. Both searches share their potentials and their rules for sites, and can miss the same path. These are calculated steps on ideal slabs, and no forecast of whether or where a film grows, even where the methods agree. A rule that we built on such steps called 22 of 50 published cases of selective deposition rightly (44%), where always saying “no selectivity” gets 25."], "members": [{"member": "BuSH [butanethiol]", "r²SCAN+rVV10": -0.42, "rev-vdW-DF2": -0.37, "optB88-vdW": -0.54}, {"member": "aniline", "r²SCAN+rVV10": -0.82, "rev-vdW-DF2": -0.67, "optB88-vdW": -0.91}], "agreement": {"margin": 0.1, "all methods": {"on_each_member's_sign": {"agree": 2, "disagree": 0}, "on_each_pair's_order": {"agree": 1, "disagree": 0}}, "rev-vdW-DF2 against r²SCAN+rVV10": {"on_each_member's_sign": {"agree": 2, "disagree": 0}, "on_each_pair's_order": {"agree": 1, "disagree": 0}, "mean_difference": 0.1, "mean_absolute_difference_as_percent_of_the_mean_size": 16.1, "mean_absolute_difference_in_changes_between_members_as_percent_of_their_mean_size": 25.0}, "optB88-vdW against r²SCAN+rVV10": {"on_each_member's_sign": {"agree": 2, "disagree": 0}, "on_each_pair's_order": {"agree": 1, "disagree": 0}, "mean_difference": -0.105, "mean_absolute_difference_as_percent_of_the_mean_size": 16.9, "mean_absolute_difference_in_changes_between_members_as_percent_of_their_mean_size": 7.5}}}, {"quantity": "the energy of the fastest reaction's top on the layer with one molecule missing, from the reactants, in eV"}]}